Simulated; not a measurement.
{"formula": "Sr6TiO8", "space_group": "Fm-3m", "property": "effective masses", "method": {"name": "r²SCAN without spin–orbit coupling or phonons, as the bare bands' conductivity masses, averaged over each edge's carriers at 300 K", "program": "The DFT code and BoltzTraP2 26.3.1", "known_error": "In our tests against HSE06 with spin–orbit coupling, r²SCAN's mean masses were 8% off for the electrons of 12 semiconductors and 13% off for the holes of nine, which were mostly too light."}, "notes": ["The distance to the next band is the least at one k-point, among the states within 0.1 eV of the edge.", "The remaining notes are on the crystal's structure and ground state.", "In a wide-gap oxide of Ti, V, Nb, Ta, Mo or W, the gap in r²SCAN is typically 0 to 15% below the measured edge of absorption, by our tests."], "values": {"electron_mass_mₑ": 1.4, "electron_density_of_states_mass_mₑ": 1.5, "effective_density_of_conduction_states_at_300_K_per_cm3": 4.6e+19, "conduction_bottom_at": "Γ", "distance_to_the_next_conduction_band_eV": 0.01, "hole_mass_mₑ": 1.6, "hole_density_of_states_mass_mₑ": 8.4, "effective_density_of_valence_states_at_300_K_per_cm3": 6.1e+20, "valence_top_at": "X", "distance_to_the_next_valence_band_eV": 0.0}, "structure": {"cell": {"a": 10.024}, "sites": [["Sr", "24d", 0, 0.25, 0.25], ["Ti", "4a", 0, 0, 0], ["O", "8c", 0.25, 0.25, 0.25], ["O", "24e", 0.203, 0, 0]], "relaxed_in": "r²SCAN", "starting_structure": "a guess, made by putting other elements into a structure that a learned potential had relaxed, and scaling its cell"}, "ground_state": {"method": "r²SCAN", "program": "dft", "energy_above_hull_meV_per_atom": 74, "magnetic_order": "none"}, "notes_on_the_results": {"notes": ["Two bands meet at the valence top."]}, "run_times": {"this_property": ["r²SCAN single point with band energies, 2 runs (15 atoms, 4×4×4 k-mesh): 8 s (bands at 16 k-points) and 11 s (bands at 23 k-points) on 4 vCPUs (AMD EPYC).", "r²SCAN single point with band energies, 4 runs (15 atoms, 4×4×4 k-mesh): from 8 s (bands at 88 k-points) to 16 s (bands at 320 k-points) on 16 vCPUs (AMD EPYC), summing to 48 s.", "BoltzTraP2, band interpolation and Boltzmann transport (15 atoms, 13 bands, 339 irreducible k-points): 14 s on 4 vCPUs (Intel Xeon).", "Together these used 15 vCPU-minutes."]}}